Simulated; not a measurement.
{"series": "OH replaced by Br, on a rearranged form of hydroxylated tetragonal SrTiO₃(001), SrO-ended, with OH that bridge two Sr and lattice OH", "what_changes": "the coverage", "about": "These values are gathered from the members' own records, and the series may have further members that aren't given here. A pair of members is compared in the methods that have both. The methods disagree on it if two put it in opposite orders, each by more than any stated margin, and it's otherwise too close to tell if one is within that margin. Signs are counted likewise. A percentage is null where the mean size is within the margin. Agreement between methods doesn't show that they're right.", "quantities": [{"quantity": "the mean energy of OH(surface) + HBr(g) → Br(surface) + H₂O(g), in eV", "methods_and_checks": ["r²SCAN+rVV10, on the lowest structures that a search on learned potentials and DFT's relaxations found. A mean or a change counts from the starting surface. RPBE, rev-vdW-DF2 and HSE06 are single points on the r²SCAN+rVV10 structures and lattice, and of those only rev-vdW-DF2 has dispersion. The cell keeps the untreated lattice, so a modified layer can be strained. Energies have no zero-point, thermal or spin–orbit terms, and none is a barrier. These values haven't been checked against measurements. The starting surface is a rearranged form, which a search with nothing added found below the surface as it was first made."], "members": [{"member": "0.8 per nm², or 1/4 for each (1×1) cell of the unreconstructed face (a tetragonal cell, with twice the cubic one's area)", "note": "The added atoms lie on the surface, and break none of its back bonds.", "r²SCAN+rVV10": -1.28, "RPBE": -1.17, "rev-vdW-DF2": -1.14, "HSE06": -1.28}, {"member": "1.7 per nm², or 1/2 for each (1×1) cell of the unreconstructed face (a tetragonal cell, with twice the cubic one's area)", "note": "The added atoms lie on the surface, and break none of its back bonds.", "r²SCAN+rVV10": -1.22, "RPBE": -1.1, "rev-vdW-DF2": -1.08, "HSE06": -1.22}, {"member": "3.3 per nm², or 1 for each (1×1) cell of the unreconstructed face (a tetragonal cell, with twice the cubic one's area)", "note": "The added atoms lie on the surface, and break none of its back bonds.", "r²SCAN+rVV10": -1.07, "RPBE": -0.97, "rev-vdW-DF2": -0.95, "HSE06": -1.07}, {"member": "5.0 per nm², or 3/2 for each (1×1) cell of the unreconstructed face (a tetragonal cell, with twice the cubic one's area)", "note": "Back bonds broken in the cell, besides those of the atoms that were exchanged: 4 (1 of them to the starting surface's bridging OH, NHₓ or F). Added atoms that lie beneath a neighbour: 0. Atoms other than H, N, O, S and halogens that lie over 1.2 Å from the starting places that they best match: 1 Sr (up to 2.0 Å; 1 lifted by over 1.5 Å, and at most 1.7). New bonds among the surface's own atoms: 1 Sr–O. These changes count from the rearranged start. Of the back bonds of the surface as it was first made it breaks fewer (3), so some may only undo that rearrangement. New bonds to the starting surface's terminal groups aren't counted, though those can take part. Formed, and still on the surface: 1 H₂O (1 bonded to an atom of the surface).", "r²SCAN+rVV10": -0.86, "RPBE": -0.85, "rev-vdW-DF2": -0.78, "HSE06": -0.87}, {"member": "6.6 per nm², or 2 for each (1×1) cell of the unreconstructed face (a tetragonal cell, with twice the cubic one's area)", "note": "Back bonds broken in the cell, besides those of the atoms that were exchanged: 8. Added atoms that lie beneath a neighbour: 1. Atoms other than H, N, O, S and halogens that lie over 1.2 Å from the starting places that they best match: 2 Sr (up to 2.7 Å; 1 lifted by over 1.5 Å, and at most 2.3). New bonds among the surface's own atoms: 2 Sr–O. These changes count from the rearranged start. Of the back bonds of the surface as it was first made it breaks fewer (5), so some may only undo that rearrangement. New bonds to the starting surface's terminal groups aren't counted, though those can take part.", "r²SCAN+rVV10": -0.72, "RPBE": -0.73, "rev-vdW-DF2": -0.65, "HSE06": -0.74}], "agreement": {"margin": 0.03, "all methods": {"on_each_member's_sign": {"agree": 5, "disagree": 0}, "on_each_pair's_order": {"agree": 10, "disagree": 0}}, "RPBE against r²SCAN+rVV10": {"on_each_member's_sign": {"agree": 5, "disagree": 0}, "on_each_pair's_order": {"agree": 10, "disagree": 0}, "mean_difference": 0.066, "mean_absolute_difference_as_percent_of_the_mean_size": 6.8, "mean_absolute_difference_in_changes_between_members_as_percent_of_their_mean_size": 24.3}, "rev-vdW-DF2 against r²SCAN+rVV10": {"on_each_member's_sign": {"agree": 5, "disagree": 0}, "on_each_pair's_order": {"agree": 10, "disagree": 0}, "mean_difference": 0.11, "mean_absolute_difference_as_percent_of_the_mean_size": 10.7, "mean_absolute_difference_in_changes_between_members_as_percent_of_their_mean_size": 13.5}, "HSE06 against r²SCAN+rVV10": {"on_each_member's_sign": {"agree": 5, "disagree": 0}, "on_each_pair's_order": {"agree": 10, "disagree": 0}, "mean_difference": -0.006, "mean_absolute_difference_as_percent_of_the_mean_size": 0.6, "mean_absolute_difference_in_changes_between_members_as_percent_of_their_mean_size": 3.4}}}, {"quantity": "the rise of the vacuum level over the slab's inside, in eV", "methods_and_checks": [{"for": ["0.8 per nm², or 1/4 for each (1×1) cell of the unreconstructed face (a tetragonal cell, with twice the cubic one's area)", "1.7 per nm², or 1/2 for each (1×1) cell of the unreconstructed face (a tetragonal cell, with twice the cubic one's area)", "3.3 per nm², or 1 for each (1×1) cell of the unreconstructed face (a tetragonal cell, with twice the cubic one's area)"], "about": "r²SCAN+rVV10, on the lowest structures that a search on learned potentials and DFT's relaxations found. A mean or a change counts from the starting surface. RPBE, rev-vdW-DF2 and HSE06 are single points on the r²SCAN+rVV10 structures and lattice, and of those only rev-vdW-DF2 has dispersion. The cell keeps the untreated lattice, so a modified layer can be strained. Energies have no zero-point, thermal or spin–orbit terms, and none is a barrier. These values haven't been checked against measurements. The starting surface is a rearranged form, which a search with nothing added found below the surface as it was first made."}, {"for": ["5.0 per nm², or 3/2 for each (1×1) cell of the unreconstructed face (a tetragonal cell, with twice the cubic one's area)", "6.6 per nm², or 2 for each (1×1) cell of the unreconstructed face (a tetragonal cell, with twice the cubic one's area)"], "about": "r²SCAN+rVV10, on the lowest structures that a search on learned potentials and DFT's relaxations found. A mean or a change counts from the starting surface. RPBE, rev-vdW-DF2 and HSE06 are single points on the r²SCAN+rVV10 structures and lattice, and of those only rev-vdW-DF2 has dispersion. The cell keeps the untreated lattice, so a modified layer can be strained. Energies have no zero-point, thermal or spin–orbit terms, and none is a barrier. These values haven't been checked against measurements. The starting surface is a rearranged form, which a search with nothing added found below the surface as it was first made. A rebuilt layer's shift of levels depends on the structure that its search ended in, which all the methods share. In 76 such layers a second search moved it by a mean 22% (0.24 eV) in r²SCAN+rVV10, and by up to 2 eV, with a change of sign. It moved 78 plain overlayers' shifts by a mean 4%, and seven of those by 0.05 to 0.5 eV."}], "members": [{"member": "0.8 per nm², or 1/4 for each (1×1) cell of the unreconstructed face (a tetragonal cell, with twice the cubic one's area)", "r²SCAN+rVV10": 0.84, "RPBE": 0.82, "rev-vdW-DF2": 0.81, "HSE06": 0.85}, {"member": "1.7 per nm², or 1/2 for each (1×1) cell of the unreconstructed face (a tetragonal cell, with twice the cubic one's area)", "r²SCAN+rVV10": 1.61, "RPBE": 1.56, "rev-vdW-DF2": 1.54, "HSE06": 1.63}, {"member": "3.3 per nm², or 1 for each (1×1) cell of the unreconstructed face (a tetragonal cell, with twice the cubic one's area)", "r²SCAN+rVV10": 2.88, "RPBE": 2.78, "rev-vdW-DF2": 2.75, "HSE06": 2.91}, {"member": "5.0 per nm², or 3/2 for each (1×1) cell of the unreconstructed face (a tetragonal cell, with twice the cubic one's area)", "r²SCAN+rVV10": 2.3, "RPBE": 2.21, "rev-vdW-DF2": 2.19, "HSE06": 2.32}, {"member": "6.6 per nm², or 2 for each (1×1) cell of the unreconstructed face (a tetragonal cell, with twice the cubic one's area)", "r²SCAN+rVV10": 2.91, "RPBE": 2.79, "rev-vdW-DF2": 2.77, "HSE06": 2.92}], "agreement": {"margin": 0.03, "all methods": {"on_each_member's_sign": {"agree": 5, "disagree": 0}, "on_each_pair's_order": {"agree": 9, "disagree": 0, "too_close_to_tell": 1}}, "RPBE against r²SCAN+rVV10": {"on_each_member's_sign": {"agree": 5, "disagree": 0}, "on_each_pair's_order": {"agree": 9, "disagree": 0, "too_close_to_tell": 1}, "mean_difference": -0.076, "mean_absolute_difference_as_percent_of_the_mean_size": 3.6, "mean_absolute_difference_in_changes_between_members_as_percent_of_their_mean_size": 4.6}, "rev-vdW-DF2 against r²SCAN+rVV10": {"on_each_member's_sign": {"agree": 5, "disagree": 0}, "on_each_pair's_order": {"agree": 9, "disagree": 0, "too_close_to_tell": 1}, "mean_difference": -0.096, "mean_absolute_difference_as_percent_of_the_mean_size": 4.6, "mean_absolute_difference_in_changes_between_members_as_percent_of_their_mean_size": 5.2}, "HSE06 against r²SCAN+rVV10": {"on_each_member's_sign": {"agree": 5, "disagree": 0}, "on_each_pair's_order": {"agree": 9, "disagree": 0, "too_close_to_tell": 1}, "mean_difference": 0.018, "mean_absolute_difference_as_percent_of_the_mean_size": 0.9, "mean_absolute_difference_in_changes_between_members_as_percent_of_their_mean_size": 0.9}}}, {"quantity": "the energy to take off SrBr₂(g), in eV", "methods_and_checks": ["r²SCAN+rVV10. Each value is one local removal from the lowest structure that a search found, with ligands from within 5 Å. What stays behind was only relaxed, so a value is an upper bound, and can jump by several eV between members with the atom that was within reach and how well its hole heals. All the methods share those structures, so their agreement doesn't make such a jump a trend in etching. None has been checked against a measurement. RPBE, rev-vdW-DF2 and HSE06 are single points on the r²SCAN+rVV10 structures and lattice, and of those only rev-vdW-DF2 has dispersion. The cell keeps the untreated lattice, so a modified layer can be strained. Energies have no zero-point, thermal or spin–orbit terms, and none is a barrier."], "members": [{"member": "3.3 per nm², or 1 for each (1×1) cell of the unreconstructed face (a tetragonal cell, with twice the cubic one's area)", "note": "Bonds cut: 5 Sr–O and 3 Sr–Br. It had 1 of its 2 ligands, and took 1 from other atoms.", "r²SCAN+rVV10": 4.33, "RPBE": 2.41, "rev-vdW-DF2": 3.98, "HSE06": 3.37}, {"member": "5.0 per nm², or 3/2 for each (1×1) cell of the unreconstructed face (a tetragonal cell, with twice the cubic one's area)", "note": "Bonds cut: 4 Sr–Br and 2 Sr–O. It had 2 of its 2 ligands already.", "r²SCAN+rVV10": 3.9, "RPBE": 2.24, "rev-vdW-DF2": 3.59, "HSE06": 2.97}, {"member": "6.6 per nm², or 2 for each (1×1) cell of the unreconstructed face (a tetragonal cell, with twice the cubic one's area)", "note": "Bonds cut: 1 Sr–O and 4 Sr–Br. It had 2 of its 2 ligands already.", "r²SCAN+rVV10": 3.33, "RPBE": 1.69, "rev-vdW-DF2": 3.06, "HSE06": 2.46}], "agreement": {"margin": 0.03, "all methods": {"on_each_member's_sign": {"agree": 3, "disagree": 0}, "on_each_pair's_order": {"agree": 3, "disagree": 0}}, "RPBE against r²SCAN+rVV10": {"on_each_member's_sign": {"agree": 3, "disagree": 0}, "on_each_pair's_order": {"agree": 3, "disagree": 0}, "mean_difference": -1.74, "mean_absolute_difference_as_percent_of_the_mean_size": 45.2, "mean_absolute_difference_in_changes_between_members_as_percent_of_their_mean_size": 28.0}, "rev-vdW-DF2 against r²SCAN+rVV10": {"on_each_member's_sign": {"agree": 3, "disagree": 0}, "on_each_pair's_order": {"agree": 3, "disagree": 0}, "mean_difference": -0.31, "mean_absolute_difference_as_percent_of_the_mean_size": 8.0, "mean_absolute_difference_in_changes_between_members_as_percent_of_their_mean_size": 8.0}, "HSE06 against r²SCAN+rVV10": {"on_each_member's_sign": {"agree": 3, "disagree": 0}, "on_each_pair's_order": {"agree": 3, "disagree": 0}, "mean_difference": -0.92, "mean_absolute_difference_as_percent_of_the_mean_size": 23.9, "mean_absolute_difference_in_changes_between_members_as_percent_of_their_mean_size": 9.0}}}]}